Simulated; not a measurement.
{"series": "Pairs of Ca on a site of Al with a defect on a site of Al in α-Al2O3, at the charge +1", "what_changes": "the partner", "about": "These values are gathered from the members' own records, and the series may have further members that aren't given here. A pair of members is compared in the methods that have both. The methods disagree on it if two put it in opposite orders, each by more than any stated margin, and it's otherwise too close to tell if one is within that margin. Signs are counted likewise. A percentage is null where the mean size is within the margin. Agreement between methods doesn't show that they're right.", "quantities": [{"quantity": "the relaxation volume with the Fermi level tied to the conduction band's edge, in Å³", "methods_and_checks": ["Plane-wave PAW DFT, from supercells' stresses, with each method on its own lattice. Against measurements, and as a share of their mean size, HSE06 missed the volumes of 12 dopants in Si, Ge, GaAs and diamond by 20% on average, the pressure shifts of 16 levels in Si, Ge, GaAs and InP by 19%, and the traceless dipoles of 6 defects in Si and diamond by 26%, with every clear sign right. Most of those levels' shifts are largely the band's own. No other host was checked, and so no oxide or nitride."], "members": [{"member": "Ge on a site of Al", "HSE06": 21.9, "DD-r²SCAN": 21.2, "r²SCAN": 21.6}, {"member": "Hf on a site of Al", "HSE06": 31.1, "DD-r²SCAN": 30.7, "r²SCAN": 30.7}, {"member": "Si on a site of Al", "HSE06": 17.5, "DD-r²SCAN": 17.2, "r²SCAN": 17.2}, {"member": "Zr on a site of Al", "HSE06": 31.5, "DD-r²SCAN": 31.2, "r²SCAN": 31.4}], "agreement": {"margin": 0.7, "all methods": {"on_each_member's_sign": {"agree": 4, "disagree": 0}, "on_each_pair's_order": {"agree": 5, "disagree": 0, "too_close_to_tell": 1}}, "DD-r²SCAN against HSE06": {"on_each_member's_sign": {"agree": 4, "disagree": 0}, "on_each_pair's_order": {"agree": 5, "disagree": 0, "too_close_to_tell": 1}, "mean_difference": -0.425, "mean_absolute_difference_as_percent_of_the_mean_size": 1.7, "mean_absolute_difference_in_changes_between_members_as_percent_of_their_mean_size": 2.5}, "r²SCAN against HSE06": {"on_each_member's_sign": {"agree": 4, "disagree": 0}, "on_each_pair's_order": {"agree": 5, "disagree": 0, "too_close_to_tell": 1}, "mean_difference": -0.275, "mean_absolute_difference_as_percent_of_the_mean_size": 1.1, "mean_absolute_difference_in_changes_between_members_as_percent_of_their_mean_size": 1.8}}}]}